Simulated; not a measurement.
{"series": "Ordered monolayers: R = 1H,1H,2H,2H-perfluorodecyl; diamond(111), with one H on each top C atom; 3.04 molecules per nm²", "what_changes": "the head", "about": "These values are gathered from the members' own records, and the series may have further members that aren't given here. A pair of members is compared in the methods that have both. The methods disagree on it if two put it in opposite orders, each by more than any stated margin, and it's otherwise too close to tell if one is within that margin. Signs are counted likewise. A percentage is null where the mean size is within the margin. Agreement between methods doesn't show that they're right.", "quantities": [{"quantity": "the energy of the equation, per molecule, in eV", "methods_and_checks": ["Plane-wave PAW DFT in VASP 6.6.1, at 0 K with no vibrations. rev-vdW-DF2 relaxed the structures, and r²SCAN+rVV10, optB88-vdW and BEEF-vdW are single points on those. These calculations missed our marks against measured monolayers, as their changes of work function are off by 69 to 87%, mostly too negative, and their energies are unchecked. A second, harder search of 55 random layers found a packing over 0.1 eV lower for 3 of them, by up to 0.3 eV (16%). It moved their changes of work function, which depend strongly on the packing, by about 0.14 eV (12%) on average, and by up to 1.6 eV."], "members": [{"member": "C–H* + R–CH=CH₂ → C–CH₂CH₂R*", "rev-vdW-DF2": -1.01, "r²SCAN+rVV10": -1.3, "optB88-vdW": -1.54, "BEEF-vdW": -0.73}, {"member": "C–H* + R–C≡CH → C–CH=CHR*", "rev-vdW-DF2": -1.88, "r²SCAN+rVV10": -2.13, "optB88-vdW": -2.37, "BEEF-vdW": -1.74}], "agreement": {"margin": 0.1, "all methods": {"on_each_member's_sign": {"agree": 2, "disagree": 0}, "on_each_pair's_order": {"agree": 1, "disagree": 0}}, "r²SCAN+rVV10 against rev-vdW-DF2": {"on_each_member's_sign": {"agree": 2, "disagree": 0}, "on_each_pair's_order": {"agree": 1, "disagree": 0}, "mean_difference": -0.27, "mean_absolute_difference_as_percent_of_the_mean_size": 18.7, "mean_absolute_difference_in_changes_between_members_as_percent_of_their_mean_size": 4.6}, "optB88-vdW against rev-vdW-DF2": {"on_each_member's_sign": {"agree": 2, "disagree": 0}, "on_each_pair's_order": {"agree": 1, "disagree": 0}, "mean_difference": -0.51, "mean_absolute_difference_as_percent_of_the_mean_size": 35.3, "mean_absolute_difference_in_changes_between_members_as_percent_of_their_mean_size": 4.6}, "BEEF-vdW against rev-vdW-DF2": {"on_each_member's_sign": {"agree": 2, "disagree": 0}, "on_each_pair's_order": {"agree": 1, "disagree": 0}, "mean_difference": 0.21, "mean_absolute_difference_as_percent_of_the_mean_size": 14.5, "mean_absolute_difference_in_changes_between_members_as_percent_of_their_mean_size": 16.1}}}, {"quantity": "the change of work function, in eV", "methods_and_checks": ["Plane-wave PAW DFT in VASP 6.6.1, at 0 K with no vibrations. rev-vdW-DF2 relaxed the structures, and r²SCAN+rVV10, optB88-vdW and BEEF-vdW are single points on those. These calculations missed our marks against measured monolayers, as their changes of work function are off by 69 to 87%, mostly too negative, and their energies are unchecked. A second, harder search of 55 random layers found a packing over 0.1 eV lower for 3 of them, by up to 0.3 eV (16%). It moved their changes of work function, which depend strongly on the packing, by about 0.14 eV (12%) on average, and by up to 1.6 eV."], "members": [{"member": "C–H* + R–CH=CH₂ → C–CH₂CH₂R*", "rev-vdW-DF2": 0.52, "r²SCAN+rVV10": 0.58, "optB88-vdW": 0.55, "BEEF-vdW": 0.54}, {"member": "C–H* + R–C≡CH → C–CH=CHR*", "rev-vdW-DF2": 0.52, "r²SCAN+rVV10": 0.57, "optB88-vdW": 0.54, "BEEF-vdW": 0.55}], "agreement": {"margin": 0.3, "all methods": {"on_each_member's_sign": {"agree": 2, "disagree": 0}, "on_each_pair's_order": {"agree": 0, "disagree": 0, "too_close_to_tell": 1}}, "r²SCAN+rVV10 against rev-vdW-DF2": {"on_each_member's_sign": {"agree": 2, "disagree": 0}, "on_each_pair's_order": {"agree": 0, "disagree": 0, "too_close_to_tell": 1}, "mean_difference": 0.055, "mean_absolute_difference_as_percent_of_the_mean_size": 10.6, "mean_absolute_difference_in_changes_between_members_as_percent_of_their_mean_size": null}, "optB88-vdW against rev-vdW-DF2": {"on_each_member's_sign": {"agree": 2, "disagree": 0}, "on_each_pair's_order": {"agree": 0, "disagree": 0, "too_close_to_tell": 1}, "mean_difference": 0.025, "mean_absolute_difference_as_percent_of_the_mean_size": 4.8, "mean_absolute_difference_in_changes_between_members_as_percent_of_their_mean_size": null}, "BEEF-vdW against rev-vdW-DF2": {"on_each_member's_sign": {"agree": 2, "disagree": 0}, "on_each_pair's_order": {"agree": 0, "disagree": 0, "too_close_to_tell": 1}, "mean_difference": 0.025, "mean_absolute_difference_as_percent_of_the_mean_size": 4.8, "mean_absolute_difference_in_changes_between_members_as_percent_of_their_mean_size": null}}}]}